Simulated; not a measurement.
{"formula": "RaAl2Sb2O7", "space_group": "R32", "property": "orbital make-up of the electronic states", "method": {"name": "r²SCAN, with Löwdin's projections of the states", "program": "our DFT code", "known_error": "In our tests on 61 crystals, our DFT code and VASP agreed within 0.05 eV on a centre and 1 point on a share nine times in ten, but another choice of orbitals often changes a share by 10 to 60% of itself, and typically moves a centre by 0.1 eV, or by 0.3 for an early metal's d and 0.7 for a metal's p."}, "notes": ["Our DFT code projects the states on free atoms' orbitals, made orthogonal by Löwdin's method, and our own script averages over energy, so counts and shares are approximate.", "A shell's centre is the mean energy of the middle 80% of its filled states, over all its element's atoms, and its marks are the means around their 10% and 90% points. Its count includes its share of the bonds, so a formally empty shell has one too.", "What a shell has below the lowest energy that is counted, as in the 2s bands of N, O and F, is left out, so its count can be short.", "Energies are from the valence-band top, and states are counted down to −12 eV, or −17 for Sb 5s. A shell may have gaps between its marks, so its centre is a mean and needn't be a level. Weight in a distant band can pull a mark far out, and the centre too.", "The shares of the highest filled and the lowest empty state are means over any states that are degenerate with them. Those within 0.3 eV can differ, since a flatter band nearby can outweigh that state.", "The rest of the states lies in shells that aren't named, such as most elements' outer s, or in no orbital, as between the atoms. Most metals' empty p shells aren't projected on, so their neighbours' counts and shares take in part of that weight.", "The empty d shell of Ra is projected on for the shares, and not for the counts.", "The d shell of Ra is wide enough to take in part of the neighbours' states, so its weight in the filled states can be too high.", "These states are calculated without spin–orbit coupling, which would split Sb 5p.", "The remaining notes are on the crystal's structure and ground state.", "Nearly all the compounds of Ra from which the hull is built are copies of like elements' compounds, so a missing competing phase is likelier than usual.", "The gap in r²SCAN is typically 20 to 30% too narrow, by our tests."], "values": {"filled_shells": {"Al 3p": {"electrons_per_atom": 0.7, "centre_eV": -3.35, "lower_mark_eV": -5.9, "upper_mark_eV": -1.5}, "Sb 5s": {"electrons_per_atom": 1.4, "centre_eV": -5.65, "lower_mark_eV": -7.9, "upper_mark_eV": -0.2}, "Sb 5p": {"electrons_per_atom": 1.6, "centre_eV": -3.0, "lower_mark_eV": -4.5, "upper_mark_eV": -0.3}, "O 2p": {"electrons_per_atom": 5.2, "centre_eV": -2.42, "lower_mark_eV": -5.2, "upper_mark_eV": -0.7}}, "shares_within_0.3_eV_of_the_valence_band_top_percent": {"O 2p": 57, "Sb 5p": 19, "Sb 5s": 18, "Ra 6d": 2, "Al 3p": 1, "the rest": 3}, "shares_within_0.3_eV_of_the_conduction_band_bottom_percent": {"Sb 5p": 57, "O 2p": 18, "Ra 6d": 7, "Al 3p": 3, "the rest": 16}, "shares_of_the_highest_filled_state_percent": {"O 2p": 53, "Sb 5s": 24, "Sb 5p": 18, "Al 3p": 2, "the rest": 2}, "shares_of_the_lowest_empty_state_percent": {"Sb 5p": 57, "O 2p": 17, "Ra 6d": 7, "Al 3p": 3, "the rest": 16}}, "structure": {"cell": {"a": 5.509, "c": 24.323}, "sites": [["Ra", "3a", 0, 0, 0], ["Al", "6c", 0, 0, 0.4296], ["Sb", "6c", 0, 0, 0.2202], ["O", "3b", 0, 0, 0.5], ["O", "18f", 0.0001, 0.5769, 0.9301]], "relaxed_in": "r²SCAN", "starting_structure": "a guess, made by putting other elements into another crystal's structure, with its cell estimated from like compounds, by learned potentials and a fit to DFT's volumes"}, "ground_state": {"method": "r²SCAN", "program": "our DFT code", "energy_above_hull_meV_per_atom": 0, "magnetic_order": "none"}, "run_times": {"this_property": ["Our DFT code, r²SCAN single point with density of states, 2 runs (12 atoms, 6×6×6 k-mesh, 12×12×12 k-mesh for the density of states): 37 to 44 s each on 16 vCPUs (Intel Xeon).", "Of these, the runs added for the analysis of the shells (methods run: r²SCAN) used 9.9 vCPU-minutes.", "Of these, the runs added for the analysis of the band edges (methods run: r²SCAN) used 12 vCPU-minutes.", "A calculation may also rest on runs that weren't added for it."]}}